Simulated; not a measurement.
{"formula": "Ba4Ta2WO12", "space_group": "R3m", "property": "orbital make-up of the electronic states", "method": {"name": "r²SCAN, with Löwdin's projections of the states", "program": "our DFT code", "known_error": "In our tests on 61 crystals, our DFT code and VASP agreed within 0.05 eV on a centre and 1 point on a share nine times in ten, but another choice of orbitals often changes a share by 10 to 60% of itself, and typically moves a centre by 0.1 eV, or by 0.3 for an early metal's d and 0.7 for a metal's p."}, "notes": ["Our DFT code projects the states on free atoms' orbitals, made orthogonal by Löwdin's method, and our own script averages over energy, so counts and shares are approximate.", "A shell's centre is the mean energy of the middle 80% of its filled states, over all its element's atoms, and its marks are the means around their 10% and 90% points. Its count includes its share of the bonds, so a formally empty shell has one too.", "What a shell has below the lowest energy that is counted, as in the 2s bands of N, O and F, is left out, so its count can be short.", "Energies are from the valence-band top, and states are counted down to −12 eV, or −17 for Ba 5p. A shell may have gaps between its marks, so its centre is a mean and needn't be a level. Weight in a distant band can pull a mark far out, and the centre too.", "The shares of the highest filled and the lowest empty state are means over any states that are degenerate with them. Those within 0.3 eV can differ, since a flatter band nearby can outweigh that state.", "The rest of the states lies in shells that aren't named, such as most elements' outer s, or in no orbital, as between the atoms. Most metals' empty p shells aren't projected on, so their neighbours' counts and shares take in part of that weight.", "The empty d shell of Ba is projected on for the shares, and not for the counts.", "The d shell of Ba is wide enough to take in part of the neighbours' states, so its weight in the filled states can be too high.", "These states are calculated without spin–orbit coupling, which would split Ba 5p, Ta 5d and W 5d.", "The remaining notes are on the crystal's structure and ground state.", "In a wide-gap oxide of Ti, V, Nb, Ta, Mo or W, the gap in r²SCAN is typically 0 to 15% below the measured edge of absorption, by our tests.", "With spin–orbit coupling a gap in r²SCAN is usually too narrow, so it needn't be nearer the real one than the gap without."], "structure": {"cell": {"a": 5.779, "c": 28.181}, "sites": [["Ba", "3a", 0, 0, 0], ["Ba", "3a", 0, 0, 0.1505], ["Ba", "3a", 0, 0, 0.4218], ["Ba", "3a", 0, 0, 0.5782], ["Ta", "3a", 0, 0, 0.2883], ["Ta", "3a", 0, 0, 0.7105], ["W", "3a", 0, 0, 0.8671], ["O", "9b", 0.1634, 0.8366, 0.7418], ["O", "9b", 0.1639, 0.8361, 0.3269], ["O", "9b", 0.1654, 0.8346, 0.9137], ["O", "9b", 0.1754, 0.8246, 0.5026]], "relaxed_in": "r²SCAN", "starting_structure": "a guess, made by putting other elements into another crystal's structure, and relaxing or resizing it with learned potentials"}, "values": {"filled_shells": {"Ba 5p": {"electrons_per_atom": 5.9, "centre_eV": -10.25, "lower_mark_eV": -10.8, "upper_mark_eV": -8.7}, "Ta 5d": {"electrons_per_atom": 2.5, "centre_eV": -3.11, "lower_mark_eV": -5.1, "upper_mark_eV": -1.8}, "W 5d": {"electrons_per_atom": 3.1, "centre_eV": -4.12, "lower_mark_eV": -5.0, "upper_mark_eV": -3.1}, "O 2p": {"electrons_per_atom": 5.0, "centre_eV": -1.96, "lower_mark_eV": -4.3, "upper_mark_eV": -0.4}}, "shares_within_0.3_eV_of_the_valence_band_top_percent": {"O 2p": 96, "Ba 5d": 2, "the rest": 2}, "shares_within_0.3_eV_of_the_conduction_band_bottom_percent": {"W 5d": 46, "O 2p": 23, "Ta 5d": 21, "Ba 5d": 6, "the rest": 4}, "shares_of_the_highest_filled_state_percent": {"O 2p": 99, "the rest": 1}, "shares_of_the_lowest_empty_state_percent": {"W 5d": 42, "Ta 5d": 27, "O 2p": 19, "Ba 5d": 5, "the rest": 7}}, "ground_state": {"method": "r²SCAN", "program": "our DFT code", "energy_above_hull_meV_per_atom": 0, "magnetic_order": "none"}, "notes_on_the_results": {"notes": ["The highest energy at which Ba 5p holds most of the states is −9.69 eV, and the next band begins 4.60 eV above that."]}, "run_times": {"this_property": ["Our DFT code, r²SCAN single point with density of states, 2 runs (19 atoms, 5×5×5 k-mesh, 11×11×11 k-mesh for the density of states): 59 to 62 s each on 16 vCPUs (AMD EPYC).", "Of these, the runs added for the analysis of the shells (methods run: r²SCAN) used 17 vCPU-minutes.", "Of these, the runs added for the analysis of the band edges (methods run: r²SCAN) used 16 vCPU-minutes.", "A calculation may also rest on runs that weren't added for it."]}}